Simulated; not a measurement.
{"material": "I4/mmm Mn₂Au(001) on P6₃/mmc WSe₂(0001)", "family": "metals on semiconductors and insulators", "design": {"substrate": "WSe2", "film": "Mn2Au", "fit": 1}, "method": "One abrupt interface between two stoichiometric slabs in vacuum, at 0 K, with the film strained to the substrate. Indices are on the axes of each space group's standard setting. Each crystal was relaxed beforehand in r²SCAN+rVV10 in VASP. The learned potential PET-MAD ranked its faces and endings, and with D3 chose the arrangement, and but for magnetic metals and some other magnets set the film's thinning and inner displacements and each slab's far face, which DFT holds as they are. r²SCAN+rVV10 in our DFT code (PAW, 480 eV, dipole correction) relaxed up to 6 Å on each side of the interface, and the same atoms of each slab alone, for up to three pairs of endings. The values are those of the pair with the highest work of separation less the cost of its two cuts, which is the potential's less what the bare slabs gain in DFT. Band edges are those of the unstrained bulk crystals in HSE06, plus any spin–orbit shift from r²SCAN in VASP, lined up by the atoms' potentials in each slab's middle, and followed to the interface along any field there.", "check_against_measurements": {"summary": "The barriers were compared with published measurements on 249 pairs, whatever face was measured and with a pair's two barriers related by its measured gap, and were 0.45 eV off for electrons and 0.53 for holes (root mean square), with the largest misses on wide gaps. Their differences between two substrates under one metal beat predicting none, though for electrons only narrowly without the gaps of over 5 eV, but those between two metals on one substrate didn't: they were 0.44 eV off against 0.38, though 70% of those measured at 0.2 eV or more had the right sign. The works were compared with those of 62 pairs, mostly from liquid drops on ceramics or glass and then raised by 28% (the median by which the solid metals' calculated surface energies exceed their liquids' measured surface tensions), and were 0.76 J/m² too high on average, most of all on nitrides, SiC and diamond, and their differences were worse than predicting none (1.04 against 0.54 J/m²). The dipole is unchecked. Where two metals' barriers were calculated to differ by 0.65 eV or more, the measured difference was typically a third of that, so a ranking of metals is the calculation's, and may not hold in real contacts. The 25 electron barriers that were calculated at 0.6 eV or less, with 1.5 eV or more for holes, were 0.5 eV too low on average. About a fifth of the library was added after this comparison: most of its magnets, ordered alloys and semimetals, every crystal of over 24 atoms, and those with Pr, Nd or a noble gas. Eleven electron barriers with those metals, seven of them Cr's, were then 0.77 eV off, or 0.43 without Cr on BN, which was 2.2 eV too low. Three more were stopped unfinished.", "properties": {"electron barrier": {"bar": "missed, with an error in a change of substrate of 0.63 eV, against a bar of 0.40 and 1.31 for predicting no change", "least_change_taken_as_resolved": "0.65 eV"}, "hole barrier": {"bar": "missed, with an error in a change of substrate of 0.80 eV, against a bar of 0.40 and 1.71 for predicting no change", "least_change_taken_as_resolved": "0.8 eV"}}, "failed": {"a barrier's change between two metals on one substrate": "an error of 0.44 eV, against a bar of 0.40 and 0.38 for predicting no change", "work of separation": "an error in a change of 1.04 J/m², against a bar of 0.45 and 0.54 for predicting no change"}}, "known_limit": "Against measurements of liquid metals on crystals with a gap, this method's works of separation did worse than predicting no change. They are those of ideal, clean faces, and can be many times the measured ones, above all on diamond, SiC and nitrides.", "warnings": ["r²SCAN often makes a magnetic metal's moments too large, as it may Mn₂Au's.", "Nothing tests how far the two crystals would react in time, or whether this interface could be grown. Other faces, endings or oxygen contents can give very different values."], "substrate": {"formula": "WSe2", "space_group": "P6_3/mmc", "lattice_lengths_A": [3.299, 3.299, 13.083], "face": "(0001)", "cells_in_the_ending": 1, "outer_planes_before_relaxing": "Se, W at 1.7 Å", "on_the_relaxed_bare_face": "each element's outermost atom lies at a depth of 0.0 Å for Se and 1.7 Å for W", "hse06_gap_eV": 1.42, "r2scan_rvv10_gap_without_spin_orbit_coupling_eV": 1.12, "spin_orbit_coupling_included": true, "bare_ionisation_energy_eV": 5.12, "bare_electron_affinity_eV": 3.7}, "film": {"formula": "Mn2Au", "space_group": "I4/mmm", "lattice_lengths_A": [3.306, 3.306, 8.453], "face": "(001)", "cells_in_the_ending": 1, "outer_planes_before_relaxing": "Au, Mn at 1.4 Å, Mn at 2.8 Å", "on_the_relaxed_bare_face": "each element's outermost atom lies at a depth of 0.0 Å for Au and 1.3 Å for Mn", "space_group_note": "The group is that without the spins. The cell was relaxed in a magnetic order of lower symmetry.", "note": "The lattice lengths are the unstrained crystal's, and the bare levels the strained film's.", "bare_work_function_eV": 4.56}, "fit": "5 cells of Mn₂Au(001) on 6 of WSe₂(0001), with [010] along [11-20], in 56.6 Å² and 117 atoms; the film is strained by +3.7% and −0.2% in the plane and −1.9% along its normal", "values": {"electron_barrier_eV": 0.45, "hole_barrier_eV": 0.96, "work_of_separation_J_per_m2": 0.74, "shortest_distance_across_A": 2.67, "interface_dipole_eV": 0.41}, "standard_errors": {"work_of_separation_J_per_m2": 0.02, "electron_barrier_eV": 0.07, "hole_barrier_eV": 0.07, "interface_dipole_eV": 0.38, "shortest_distance_across_A": 0.12}, "definitions": {"electron_barrier_eV": "The substrate's conduction edge less the Fermi level.", "hole_barrier_eV": "The Fermi level less the substrate's valence edge.", "work_of_separation_J_per_m2": "The energy to part the interface into two relaxed slabs, with the film still strained.", "shortest_distance_across_A": "The shortest distance between an atom of the substrate and one of the film.", "interface_dipole_eV": "How far joining raises the film's levels against the substrate's, from where a common vacuum level puts them.", "standard_errors": "Rough allowances for tied endings, a field in a slab, charge in r²SCAN's bands or a semimetal's gap on the k-mesh. They aren't statistical, and leave out the method's own error."}, "search": ["the learned potential PET-MAD, with D3's dispersion, relaxed 32 placings of 2 pairs of endings, and has a work of separation of 1.13 J/m² for this one", "WSe₂ ends, before relaxing and in one cell of its face, in Se, W at 1.7 Å", "Mn₂Au ends, before relaxing and in one cell of its face, in Au, Mn at 1.4 Å, Mn at 2.8 Å", "the potential has no spin, and was given V in place of Mn", "in the search, magnetic Mn₂Au kept its bulk's structure throughout"], "other_endings": ["in the same DFT with Mn₂Au ending in Mn, Mn at 1.4 Å, Au at 2.8 Å, which ranks 0.00 J/m² behind: electron barrier 0.60 eV, hole barrier 0.81 eV, dipole −0.34 eV and work of separation 0.77 J/m², with a bare work function of 3.96 eV for Mn₂Au and Mn–Se nearest across (its joined cell's furthest atom, of Se, moved 1.77 Å; less sure, for a rearranged joined cell and the start of a reaction or of mixing)", "another pair of endings ties with the first, in this ranking or in the potential's alone, so its values could have come first"], "bonding": "shortest distance across 2.67 Å (Au–Se, the film's atom first); contacts within 1.17 times their covalent radii and 0.7 Å of both atoms' shortest: Au–Se 8.8 per nm² at 2.67–2.94 Å", "magnetism": ["bulk Mn₂Au is antiferromagnetic, with 4.0 µB on Mn, which came lowest from 8 collinear starts in VASP's r²SCAN before it was relaxed, by 216 meV for each magnetic atom; longer and non-collinear orders weren't tried, and the real crystal's may differ", "in our DFT code's spheres, which differ from VASP's, its magnetic atoms nearest the interface have 4.1 µB on Mn, against 4.1 µB on Mn at the bare face; inside the slab they have 4.0 µB on Mn", "Mn₂Au's cells are counted as magnetic ones, and its slab's moments needn't cancel", "with spins started as in the bulk, the joined cell has 0.7 µB, and its parts 0.5"], "moments_of_the_structures_atoms_bohr_magnetons": [0.0, -0.0, -0.0, -0.0, -0.0, -0.0, -0.0, -0.0, -0.0, 0.0, -0.01, 0.01, 0.0, -0.0, -0.0, -0.0, -0.0, -0.0, -0.0, -0.0, -0.0, 0.0, -0.01, 0.01, 0.0, -0.0, -0.0, -0.0, -0.0, -0.0, -0.0, -0.0, -0.0, 0.0, -0.01, 0.01, 0.0, -0.0, -0.0, -0.0, -0.0, -0.0, -0.0, -0.0, -0.0, 0.0, -0.01, 0.01, 0.0, -0.0, -0.0, -0.0, -0.0, -0.0, -0.0, -0.0, -0.0, -0.0, -0.01, 0.01, 0.0, -0.0, -0.0, -0.0, -0.0, -0.0, -0.0, -0.0, -0.0, -0.0, -0.0, 0.01, -4.24, 4.06, 0.01, -3.96, 4.03, -0.0, -3.99, 4.14, 0.11, -4.24, 4.06, 0.01, -3.96, 4.02, -0.0, -4.0, 4.13, 0.1, -4.24, 4.06, 0.01, -3.96, 4.02, -0.0, -3.99, 4.13, 0.11, -4.24, 4.06, 0.01, -3.96, 4.02, -0.0, -3.98, 4.12, 0.11, -4.24, 4.06, 0.01, -3.96, 4.02, -0.0, -3.97, 4.12, 0.11], "structure": {"cell_A": [[3.299, 0.0, 0.0], [0.0, 17.144, 0.0], [0.0, 0.0, 50.4]], "symbols": "Se W Se Se W Se Se W Se Se W Se Se W Se Se W Se Se W Se Se W Se Se W Se Se W Se Se W Se Se W Se Se W Se Se W Se Se W Se Se W Se Se W Se Se W Se Se W Se Se W Se Se W Se Se W Se Se W Se Se W Se Mn Mn Au Mn Mn Au Mn Mn Au Mn Mn Au Mn Mn Au Mn Mn Au Mn Mn Au Mn Mn Au Mn Mn Au Mn Mn Au Mn Mn Au Mn Mn Au Mn Mn Au Mn Mn Au Mn Mn Au", "substrate_atoms": 72, "positions_from_the_learned_potential_A": [[1.66, 0.95, 6.84], [0.0, 1.9, 8.5], [1.65, 0.95, 10.16], [3.3, 1.9, 13.48], [1.65, 0.95, 15.15], [3.3, 1.9, 16.81], [1.65, 0.95, 20.02], [3.3, 1.9, 21.69], [1.65, 0.95, 23.35], [3.27, 1.9, 26.65], [1.61, 0.94, 28.31], [3.27, 1.89, 29.97], [0.01, 3.8, 6.84], [1.65, 4.76, 8.5], [0.0, 3.8, 10.16], [1.65, 4.76, 13.48], [3.3, 3.81, 15.15], [1.65, 4.76, 16.81], [3.3, 3.81, 20.02], [1.65, 4.76, 21.69], [3.3, 3.81, 23.35], [1.62, 4.76, 26.66], [3.27, 3.79, 28.32], [1.62, 4.75, 29.96], [1.66, 6.66, 6.84], [0.0, 7.61, 8.5], [1.65, 6.66, 10.16], [-0.0, 7.62, 13.48], [1.65, 6.67, 15.15], [-0.0, 7.62, 16.81], [1.65, 6.67, 20.02], [-0.0, 7.62, 21.69], [1.65, 6.67, 23.35], [3.27, 7.63, 26.67], [1.62, 6.67, 28.33], [3.26, 7.62, 29.99], [0.01, 9.52, 6.84], [1.65, 10.47, 8.5], [0.0, 9.52, 10.16], [1.65, 10.48, 13.48], [3.3, 9.52, 15.15], [1.65, 10.48, 16.81], [3.3, 9.52, 20.02], [1.65, 10.48, 21.69], [3.3, 9.52, 23.35], [1.62, 10.47, 26.68], [3.27, 9.53, 28.35], [1.62, 10.48, 30.0], [1.66, 12.37, 6.84], [0.0, 13.33, 8.5], [1.65, 12.37, 10.16], [-0.0, 13.33, 13.48], [1.65, 12.38, 15.15], [-0.0, 13.33, 16.81], [1.65, 12.38, 20.02], [-0.0, 13.33, 21.69], [1.65, 12.38, 23.35], [3.27, 13.33, 26.66], [1.62, 12.39, 28.34], [3.26, 13.33, 30.0], [0.01, 15.23, 6.84], [1.65, 16.18, 8.5], [0.0, 15.23, 10.16], [1.65, 16.19, 13.48], [3.3, 15.24, 15.15], [1.65, 16.19, 16.81], [3.3, 15.24, 20.02], [1.65, 16.19, 21.69], [3.3, 15.24, 23.35], [1.62, 16.18, 26.65], [3.26, 15.23, 28.32], [1.61, 16.18, 29.98], [2.1, 1.24, 43.56], [0.45, 16.67, 42.21], [2.1, 1.24, 40.81], [0.45, 16.67, 39.41], [2.1, 14.96, 38.07], [0.45, 16.67, 36.67], [2.1, 1.24, 35.27], [0.45, 16.67, 33.92], [2.1, 1.24, 32.52], [2.1, 14.96, 43.56], [0.45, 13.24, 42.21], [2.1, 14.96, 40.81], [0.45, 13.24, 39.41], [2.1, 11.53, 38.07], [0.45, 13.24, 36.67], [2.1, 14.96, 35.27], [0.45, 13.24, 33.92], [2.1, 14.96, 32.52], [2.1, 11.53, 43.56], [0.45, 9.81, 42.21], [2.1, 11.53, 40.81], [0.45, 9.81, 39.41], [2.1, 8.1, 38.07], [0.45, 9.81, 36.67], [2.1, 11.53, 35.27], [0.45, 9.81, 33.92], [2.1, 11.53, 32.52], [2.1, 8.1, 43.56], [0.45, 6.38, 42.21], [2.1, 8.1, 40.81], [0.45, 6.38, 39.41], [2.1, 4.67, 38.07], [0.45, 6.38, 36.67], [2.1, 8.1, 35.27], [0.45, 6.38, 33.92], [2.1, 8.1, 32.52], [2.1, 4.67, 43.56], [0.45, 2.96, 42.21], [2.1, 4.67, 40.81], [0.45, 2.96, 39.41], [2.1, 1.24, 38.07], [0.45, 2.96, 36.67], [2.1, 4.67, 35.27], [0.45, 2.96, 33.92], [2.1, 4.67, 32.52]], "relaxed_positions_A": [[1.66, 0.95, 6.84], [0.0, 1.9, 8.5], [1.65, 0.95, 10.16], [3.3, 1.9, 13.48], [1.65, 0.95, 15.15], [3.3, 1.9, 16.81], [1.65, 0.95, 20.02], [3.3, 1.9, 21.69], [1.65, 0.95, 23.35], [3.26, 1.9, 26.62], [1.61, 0.94, 28.28], [3.25, 1.88, 29.96], [0.01, 3.8, 6.84], [1.65, 4.76, 8.5], [0.0, 3.8, 10.16], [1.65, 4.76, 13.48], [3.3, 3.81, 15.15], [1.65, 4.76, 16.81], [3.3, 3.81, 20.02], [1.65, 4.76, 21.69], [3.3, 3.81, 23.35], [1.62, 4.76, 26.64], [3.27, 3.79, 28.3], [1.63, 4.75, 29.96], [1.66, 6.66, 6.84], [0.0, 7.61, 8.5], [1.65, 6.66, 10.16], [0.0, 7.62, 13.48], [1.65, 6.67, 15.15], [0.0, 7.62, 16.81], [1.65, 6.67, 20.02], [0.0, 7.62, 21.69], [1.65, 6.67, 23.35], [3.26, 7.62, 26.64], [1.61, 6.67, 28.31], [3.25, 7.63, 29.99], [0.01, 9.52, 6.84], [1.65, 10.47, 8.5], [0.0, 9.52, 10.16], [1.65, 10.48, 13.48], [3.3, 9.52, 15.15], [1.65, 10.48, 16.81], [3.3, 9.52, 20.02], [1.65, 10.48, 21.69], [3.3, 9.52, 23.35], [1.62, 10.47, 26.64], [3.27, 9.53, 28.31], [1.63, 10.5, 29.98], [1.66, 12.37, 6.84], [0.0, 13.33, 8.5], [1.65, 12.37, 10.16], [0.0, 13.33, 13.48], [1.65, 12.38, 15.15], [0.0, 13.33, 16.81], [1.65, 12.38, 20.02], [0.0, 13.33, 21.69], [1.65, 12.38, 23.35], [3.27, 13.32, 26.6], [1.62, 12.39, 28.28], [3.27, 13.34, 29.96], [0.01, 15.23, 6.84], [1.65, 16.18, 8.5], [0.0, 15.23, 10.16], [1.65, 16.19, 13.48], [3.3, 15.24, 15.15], [1.65, 16.19, 16.81], [3.3, 15.24, 20.02], [1.65, 16.19, 21.69], [3.3, 15.24, 23.35], [1.62, 16.18, 26.61], [3.27, 15.22, 28.27], [1.62, 16.16, 29.95], [2.1, 1.24, 43.57], [0.45, 16.67, 42.22], [2.1, 1.24, 40.83], [0.45, 16.67, 39.43], [2.1, 14.96, 38.08], [0.45, 16.67, 36.67], [2.1, 1.25, 35.32], [0.46, 16.68, 33.87], [2.14, 1.29, 32.61], [2.1, 14.96, 43.57], [0.45, 13.24, 42.22], [2.1, 14.96, 40.83], [0.45, 13.24, 39.43], [2.1, 11.53, 38.08], [0.45, 13.24, 36.66], [2.1, 14.95, 35.3], [0.43, 13.23, 33.86], [2.08, 14.97, 32.59], [2.1, 11.53, 43.57], [0.45, 9.81, 42.22], [2.1, 11.53, 40.83], [0.45, 9.81, 39.43], [2.1, 8.1, 38.08], [0.45, 9.82, 36.67], [2.11, 11.53, 35.3], [0.47, 9.8, 33.89], [2.1, 11.48, 32.59], [2.1, 8.1, 43.57], [0.45, 6.38, 42.22], [2.1, 8.1, 40.83], [0.45, 6.38, 39.43], [2.1, 4.67, 38.08], [0.45, 6.38, 36.68], [2.1, 8.1, 35.32], [0.45, 6.37, 33.89], [2.13, 8.08, 32.61], [2.1, 4.67, 43.57], [0.45, 2.96, 42.22], [2.1, 4.67, 40.83], [0.45, 2.96, 39.43], [2.1, 1.24, 38.08], [0.45, 2.96, 36.68], [2.11, 4.67, 35.3], [0.46, 2.99, 33.9], [2.08, 4.68, 32.59]], "largest_force_eV_per_A": 0.056}, "run_times": ["structure search with the learned potential PET-MAD and D3 (117 atoms): 119 s on 16 vCPUs (Intel Xeon).", "r²SCAN+rVV10 potentials and edges of a bulk crystal in our DFT code (6 atoms): 6 s on 16 vCPUs (AMD EPYC).", "HSE06 band edges of a bulk crystal in our DFT code (6 atoms): 15 s on 16 vCPUs (AMD EPYC).", "r²SCAN+rVV10 relaxation of a slab in our DFT code, 5 runs (45 to 117 atoms): 52 to 2,090 s each on 16 vCPUs (AMD EPYC, Intel Xeon).", "r²SCAN+rVV10 single point of a slab in our DFT code, 2 runs (117 atoms): 321 to 877 s each on 60 vCPUs (AMD EPYC, Intel Xeon).", "r²SCAN+rVV10 single point of a slab in our DFT code, 3 runs (45 to 72 atoms): 23 to 99 s each on 16 vCPUs (AMD EPYC, Intel Xeon)."]}